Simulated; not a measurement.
{"film": "amorphous Ga₂O₃", "defect": "an added O₂ molecule", "series": "O₂ molecules in amorphous Ga₂O₃, from site to site", "method": "Plane-wave PAW DFT in our DFT code, at the one k-point (¼, ¼, ¼) and at the film's own fixed lattice. r²SCAN found the structures, with the middle of a smooth cutoff at 330 eV in the searches and then at 540 eV. HSE06, DD-PBE0 and HISS are single points at those structures, at 510 eV. DD-PBE0 has 1/ε∞ = 0.307 of exact exchange, by the film's calculated ε∞, and HISS is a double range-separated hybrid. An even number of electrons was relaxed without spin, and then tested for a lower magnetic state in r²SCAN, but not in the hybrids. \"HSE06, relaxed\" is no single point, but has each structure converged again in HSE06. At each charge DFT relaxed starting structures about the site. Where a first round of those gave a form of the wanted sort, with an even number of electrons, a learned potential proposed more. The lowest form of that sort was taken, which needn't be the lowest in the cell. Where hops were searched, it then settled, step by step, into any lower minimum that it reaches with its charge kept, either over less than 0.2 eV or, if that minimum is no hop away, by a way no higher than its lowest hop. The film wasn't annealed about it. The two added O stay bonded: as a molecule at 0, a superoxide at −1 and a peroxide at −2. Unlike other even forms, the molecule was relaxed with spin, as a triplet, and has to keep at least 1.4 of its spin of 2 on its own atoms. Two separate added O may lie lower, and so may the charge −4, as two oxide ions. The first starts lay within about 3.5 Å of the chosen O, and were followed wherever they relaxed to. No dispersion correction was added, which would lower a molecule's energy in the film. Its turning and rattling are treated as harmonic vibrations, which is crude in a wide void. A hop moves the defect by over 1.5 Å, or changes which anions are bonded to each other. It keeps its charge all the way, and in r²SCAN has a barrier back of at least 0.15 eV. Ways on which the charge leaves for a band weren't aimed at, and don't count. A hop may only cross the void that it's in, and leaving that can take several times as much, so the lowest doesn't show how mobile it is. It starts beside its cell's widest void, so the barriers to leaving that are probably higher than those between narrower places. Only the triplet's moves to other voids were aimed at, and at most sites only to those in which the molecule has at least 1.6 of its spin. That shuts out narrow voids, and any where it shares its spin with the film's O. A way counts if it keeps 1.4 at every minimum, though it may have less at a saddle. Splitting, or bonding to the film's O as a singlet, may be easier. A hop's barrier is r²SCAN's highest saddle over the start, with no zero-point energy or correction for images. Where it has several, those within 0.1 eV of that one were tested too, and some lower ones, as where its prefactor is large. Its rate adds the waiting time over any of them that lengthens the wait by a quarter or more in some method. An untested one may still be the slowest. A rate is along that one way, and counts no time in any minimum but the start. A hop's end may fall further. A single hop may be undone, so these aren't the activation energies of diffusion. Climbing-image nudged elastic bands (NEBs) ran towards the likeliest neighbouring minima. A saddle was sought at each hump, and any that converged was relaxed down both sides, until saddles, or NEBs with no hump, joined the two ends, or a few rounds had run. The lowest hops found are given, with each sort of end in turn. Rates are from harmonic transition-state theory with quantum modes and no thermal expansion, times Skodje and Truhlar's tunnelling factor for a parabolic barrier. A prefactor is one saddle's rate divided by exp(−barrier/kT), so it includes the zero-point energy, which the barrier leaves out. Every method's rate has r²SCAN's prefactor, in which any other mode within 15 cm⁻¹ of zero counts as 15. The modes are the whole cell's, at the lower cutoff. Structures and charges are r²SCAN's. A way that was still unjoined after a few rounds of NEBs was dropped, unless those put it under every joined hop, in which case more were run. In, Ga and Zn count as bonded to O, F or N within 2.65, 2.35 and 2.5 Å, and to Cl within 0.35 more. Two anions are bonded within 2.1 Å, or 2.3 with Cl. A metal's count of O leaves out an added O₂. Its bond to O is broken or made if it passes that length by 0.15 Å on both sides.", "film's_making": "The film is modelled by 8 cubic, periodic and stoichiometric cells of 180 atoms, with no surface and no hydrogen of their own. A learned potential cooled each from a melt, at 10 K/ps from 1,900 to 700 K, at no pressure. r²SCAN relaxed the cells to zero pressure, though a cube keeps a shear stress of about 1 GPa, and aged them: it put a vacancy (neutral, and +2) or a proton at each O, or a hydride beside each metal atom, relaxed, undid that and relaxed again, and kept any form that was over 0.04 eV lower with no O–O or metal–metal bond. A wider search can still find lower ones. A sputtered or ALD film isn't made so, and its structure may differ.", "known_errors": "At 14 sites of seven such defects in two compositions, r²SCAN's search was repeated with about twice the starts and paths. Two, of F and Cl in an O's place, found lower starts and hadn't ended. Of the others' 14 lowest barriers, eight stayed within 0.05 eV, and six fell, by 3 to 23%, so a lower hop is often missed. Converged again in cells four times as large, in r²SCAN at the lower cutoff, 13 barriers moved by 0.06 eV (root mean square; 4% of their mean), and one of them by about 20%. Another, which moves 26 atoms, didn't converge there. At the same structures, 94 r²SCAN barriers, none of them O₂'s, differed in VASP by 0.05 eV (root mean square; 4% of their mean), and the oxide ion's by 9%. Against the RPA at the same structures, 131 barriers of F, Cl, N₂ and the oxide ion differed by 8% in r²SCAN, 4% in HSE06, 5% in DD-PBE0 and 14% in HISS (root mean squares, over their mean of 1.3 eV). These defects' prefactors weren't tested, and nor was the harmonic approximation.", "lab_check": "We know of no measured barrier or rate that is surely this defect's, so these values are unchecked.", "cell": {"atoms": "Ga72 O108", "side_Å": 12.88, "film's_density_g/cm³": 5.26}, "site": "cell 2, site 154, an O that was chosen beside its cell's widest void", "charges": [{"charge": "0", "start": {"it_is": "a triplet O₂ molecule", "bonds": ["O–O at 1.204 Å"], "its_anions": [{"atom": "O", "its_metals_(and_how_many_O_each_has)": "none", "Bader_charge_e": -0.01, "spin": 0.96}, {"atom": "O", "its_metals_(and_how_many_O_each_has)": "none", "Bader_charge_e": -0.05, "spin": 0.93}]}, "other_charges'_lowest_forms,_with_electrons_at_the_conduction_edge": {"−1": {"away_Å": 0.3, "over_this_start,_with_that_move_but_no_barrier_eV": {"r²SCAN": -0.82, "HSE06": -1.08, "DD-PBE0": -1.62, "HISS": -1.56, "HSE06, relaxed": -1.1}}, "−2": {"away_Å": 0.3, "over_this_start,_with_that_move_but_no_barrier_eV": {"r²SCAN": -1.31, "HSE06": -1.83, "DD-PBE0": -2.91, "HISS": -2.79, "HSE06, relaxed": -1.88}}}, "search": "12 relaxations at neighbouring places, 3 NEBs and 0 saddles, some of which may be the same", "hops": "None with a converged saddle, and its charge and spin kept all the way, was found within about 3.5 eV, which doesn't show that there is none.", "notes": ["In r²SCAN, HSE06, DD-PBE0, HISS and relaxed HSE06, another charge's lowest form lies under this one, so it may sooner change its charge in a film that has free electrons. Doing so in place may take more."]}], "note_on_the_runs": "A run of rough relaxations has up to four, with the time of all and the steps of the longest.", "run_times": ["rough r²SCAN relaxations of a search, in our DFT code, 3 runs (182 atoms): 1,624 to 2,764 s each on 8 vCPUs (Intel Xeon).", "rough r²SCAN bands, with their saddles and descents, in our DFT code, 3 runs (182 atoms): 1,373 to 3,291 s each on 8 vCPUs (AMD EPYC, Intel Xeon)."]}